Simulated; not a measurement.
{"material": "I4/mcm W₂B(101) on F-43m ZnS(110)", "family": "metals on semiconductors and insulators", "design": {"substrate": "ZnS", "film": "W2B", "fit": 1}, "method": "One abrupt interface between two stoichiometric slabs in vacuum, at 0 K, with the film strained to the substrate. Each crystal was relaxed beforehand in r²SCAN+rVV10 in VASP. The learned potential PET-MAD ranked its faces and endings, and with D3 chose the arrangement, and but for a ferromagnet set the film's thinning and inner displacements and each slab's far face, which DFT holds as they are. r²SCAN+rVV10 in our DFT code (PAW, 480 eV, dipole correction) relaxed up to 6 Å on each side of the interface, and the same atoms of each slab alone, for up to three pairs of endings. The values are those of the pair with the highest work of separation less what its two cuts cost in the potential. Band edges are those of the unstrained bulk crystals in HSE06, plus any spin–orbit shift from r²SCAN in VASP, lined up by the atoms' potentials in each slab's middle, and followed to the interface along any field there.", "check_against_measurements": {"summary": "The barriers were compared with published measurements on 249 pairs, whatever face was measured and with a pair's two barriers related by its measured gap, and were 0.45 eV off for electrons and 0.53 for holes (root mean square), with the largest misses on wide gaps. Their differences between two substrates under one metal beat predicting none, though for electrons only narrowly without the gaps of over 5 eV, but those between two metals on one substrate didn't: they were 0.44 eV off against 0.38, though 70% of those measured at 0.2 eV or more had the right sign. The works were compared with those of 62 pairs, mostly from liquid drops on ceramics or glass and then raised by 28% (the median by which the solid metals' calculated surface energies exceed their liquids' measured surface tensions), and were 0.76 J/m² too high on average, most of all on nitrides, SiC and diamond, and their differences were worse than predicting none (1.04 against 0.54 J/m²). The dipole is unchecked. Where two metals' barriers were calculated to differ by 0.65 eV or more, the measured difference was typically a third of that, so a ranking of metals is the calculation's, and may not hold in real contacts. The 25 electron barriers that were calculated at 0.6 eV or less, with 1.5 eV or more for holes, were 0.5 eV too low on average. About a fifth of the library was added after this comparison: most of its magnets, ordered alloys and semimetals, every crystal of over 24 atoms, and those with Pr, Nd or a noble gas. Eleven electron barriers with those metals, seven of them Cr's, were then 0.77 eV off, or 0.43 without Cr on BN, which was 2.2 eV too low. Three more were stopped unfinished.", "properties": {"electron barrier": {"bar": "missed, with an error in a change of substrate of 0.63 eV, against a bar of 0.40 and 1.31 for predicting no change", "least_change_taken_as_resolved": "0.65 eV"}, "hole barrier": {"bar": "missed, with an error in a change of substrate of 0.80 eV, against a bar of 0.40 and 1.71 for predicting no change", "least_change_taken_as_resolved": "0.8 eV"}}, "failed": {"a barrier's change between two metals on one substrate": "an error of 0.44 eV, against a bar of 0.40 and 0.38 for predicting no change", "work of separation": "an error in a change of 1.04 J/m², against a bar of 0.45 and 0.54 for predicting no change"}}, "warnings": ["Nothing tests whether the two crystals would react, or whether this interface could be grown. Other faces, endings or oxygen contents can give very different values."], "caution": "Some of these results are doubtful; see the notes after them.", "substrate": {"formula": "ZnS", "space_group": "F-43m", "lattice_lengths_A": [5.37, 5.37, 5.37], "face": "(110)", "cells_in_the_ending": 1, "outer_planes_before_relaxing": "ZnS, ZnS at 1.9 Å", "hse06_gap_eV": 3.4, "spin_orbit_coupling_included": true, "bare_ionisation_energy_eV": 6.79, "bare_electron_affinity_eV": 3.39}, "film": {"formula": "W2B", "space_group": "I4/mcm", "lattice_lengths_A": [5.542, 5.542, 4.753], "face": "(101)", "cells_in_the_ending": 1, "outer_planes_before_relaxing": "WB, W at 0.6 Å, WB at 1.9 Å, W at 2.4 Å", "bare_work_function_eV": 4.5}, "fit": "2 cells of W₂B(101) on 2 of ZnS(110), with [010] along [001], in 40.8 Å² and 82 atoms; the film is strained by +4.0% and −3.1% in the plane and −0.1% along its normal", "values": {"electron_barrier_eV": 1.21, "hole_barrier_eV": 2.19, "work_of_separation_J_per_m2": 2.2, "shortest_distance_across_A": 2.1, "interface_dipole_eV": -0.1}, "standard_errors": {}, "definitions": {"electron_barrier_eV": "The substrate's conduction edge less the Fermi level.", "hole_barrier_eV": "The Fermi level less the substrate's valence edge.", "work_of_separation_J_per_m2": "The energy to part the interface into two relaxed slabs, with the film still strained.", "shortest_distance_across_A": "The shortest distance between an atom of the substrate and one of the film.", "interface_dipole_eV": "How far joining raises the film's levels against the substrate's, from where a common vacuum level puts them."}, "search": ["the learned potential PET-MAD, with D3's dispersion, relaxed 32 placings, and has a work of separation of 2.23 J/m² for this one", "ZnS ends, before relaxing and in one cell of its face, in ZnS, ZnS at 1.9 Å", "W₂B ends, before relaxing and in one cell of its face, in WB, W at 0.6 Å, WB at 1.9 Å, W at 2.4 Å"], "other_endings": [], "bonding": "shortest distance across 2.10 Å (B–Zn, the film's atom first); contacts within 1.17 times their covalent radii and 0.7 Å of both atoms' shortest: B–Zn 2.5 per nm² at 2.10 Å, W–S 9.8 per nm² at 2.33–2.52 Å, W–Zn 12.3 per nm² at 2.61–3.01 Å", "structure": {"cell_A": [[0.0, 5.37, 0.0], [-7.595, 0.0, 0.0], [0.0, 0.0, 43.2]], "symbols": "Zn S Zn S Zn S Zn S Zn S Zn S Zn S Zn S Zn S Zn S Zn S Zn S Zn S Zn S Zn S Zn S Zn S Zn S Zn S Zn S W B W W B W W B W W B W W B W W B W W B W W B W W B W W B W W B W W B W W B W W B W", "substrate_atoms": 40, "positions_from_the_learned_potential_A": [[-1.9, 3.07, 7.12], [-0.0, 4.12, 6.55], [-3.8, 5.37, 8.49], [-1.9, 1.34, 8.6], [-1.9, 2.7, 10.5], [-3.8, 4.05, 10.45], [-0.0, 5.37, 12.37], [-1.9, 1.34, 12.37], [-1.9, 2.69, 14.27], [-0.0, 4.03, 14.27], [-3.8, 0.0, 16.17], [-1.9, 1.34, 16.17], [-1.9, 2.69, 18.07], [-3.8, 4.03, 18.07], [-3.78, 0.04, 19.93], [-1.89, 1.34, 19.95], [-1.88, 2.67, 21.83], [-3.79, 4.04, 21.79], [-3.82, 4.91, 23.88], [-2.26, 1.39, 23.76], [-5.7, 3.07, 7.12], [-3.8, 4.12, 6.55], [-7.59, 5.37, 8.49], [-5.7, 1.34, 8.6], [-5.7, 2.7, 10.5], [-7.59, 4.05, 10.45], [-3.8, 5.37, 12.37], [-5.7, 1.34, 12.37], [-5.7, 2.69, 14.27], [-3.8, 4.03, 14.27], [0.0, 0.0, 16.17], [-5.7, 1.34, 16.17], [-5.7, 2.69, 18.07], [0.0, 4.03, 18.07], [-0.02, 5.34, 20.0], [-5.72, 1.31, 19.95], [-5.71, 2.76, 21.69], [-0.02, 4.02, 21.96], [-0.04, 4.07, 24.36], [-5.5, 1.84, 23.82], [-3.56, 0.5, 36.65], [-1.99, 2.17, 36.59], [-4.21, 3.13, 36.24], [-1.89, 3.96, 35.11], [-0.37, 2.15, 34.67], [-2.62, 1.27, 34.43], [-4.12, 3.06, 33.21], [-6.36, 2.16, 32.95], [-1.02, 3.08, 32.64], [-2.52, 1.26, 31.42], [-4.77, 2.17, 31.14], [-3.22, 3.95, 30.85], [-0.93, 3.06, 29.61], [-3.23, 2.16, 29.4], [-5.44, 3.08, 29.04], [-3.09, 3.92, 27.88], [-1.45, 2.14, 27.45], [-3.82, 1.32, 27.25], [-5.28, 3.12, 25.89], [-0.2, 2.13, 25.99], [-2.28, 3.05, 25.54], [-7.36, 3.18, 36.65], [-5.78, 4.85, 36.59], [-0.41, 0.45, 36.24], [-5.69, 1.28, 35.11], [-4.17, 4.83, 34.67], [-6.42, 3.95, 34.43], [-0.32, 0.37, 33.21], [-2.57, 4.85, 32.95], [-4.82, 0.39, 32.64], [-6.32, 3.95, 31.42], [-0.97, 4.86, 31.14], [-7.02, 1.27, 30.85], [-4.73, 0.37, 29.63], [-7.02, 4.84, 29.36], [-1.63, 0.4, 29.03], [-6.88, 1.24, 27.85], [-5.28, 4.83, 27.53], [-7.59, 3.97, 27.22], [-1.56, 0.35, 25.94], [-3.85, 4.87, 25.97], [-6.0, 0.41, 25.56]], "relaxed_positions_A": [[-1.9, 3.07, 7.12], [-0.0, 4.12, 6.55], [-3.8, 5.37, 8.49], [-1.9, 1.34, 8.6], [-1.9, 2.7, 10.5], [-3.8, 4.05, 10.45], [0.0, 5.37, 12.37], [-1.9, 1.34, 12.37], [-1.9, 2.69, 14.27], [0.0, 4.03, 14.27], [-3.8, 0.0, 16.17], [-1.9, 1.34, 16.17], [-1.9, 2.69, 18.07], [-3.8, 4.03, 18.07], [-3.79, 0.02, 19.95], [-1.89, 1.33, 19.95], [-1.87, 2.68, 21.82], [-3.79, 4.04, 21.81], [-3.84, 5.07, 23.86], [-2.23, 1.46, 23.77], [-5.7, 3.07, 7.12], [-3.8, 4.12, 6.55], [-7.59, 5.37, 8.49], [-5.7, 1.34, 8.6], [-5.7, 2.7, 10.5], [-7.59, 4.05, 10.45], [-3.8, 5.37, 12.37], [-5.7, 1.34, 12.37], [-5.7, 2.69, 14.27], [-3.8, 4.03, 14.27], [0.0, 0.0, 16.17], [-5.7, 1.34, 16.17], [-5.7, 2.69, 18.07], [0.0, 4.03, 18.07], [-0.02, 5.35, 20.01], [-5.71, 1.32, 19.95], [-5.71, 2.76, 21.72], [-0.02, 4.03, 21.94], [-0.03, 4.14, 24.34], [-5.48, 1.82, 23.85], [-3.56, 0.46, 36.7], [-1.99, 2.13, 36.64], [-4.21, 3.09, 36.29], [-1.89, 3.92, 35.16], [-0.37, 2.11, 34.72], [-2.62, 1.23, 34.48], [-4.12, 3.02, 33.26], [-6.36, 2.12, 33.0], [-1.02, 3.04, 32.69], [-2.52, 1.22, 31.47], [-4.77, 2.13, 31.19], [-3.22, 3.91, 30.9], [-0.94, 3.04, 29.66], [-3.22, 2.13, 29.42], [-5.41, 3.05, 29.1], [-3.1, 3.89, 27.89], [-1.44, 2.1, 27.5], [-3.8, 1.25, 27.29], [-5.35, 3.05, 25.98], [-0.12, 2.1, 26.02], [-2.24, 3.07, 25.59], [-7.36, 3.14, 36.7], [-5.79, 4.81, 36.64], [-0.41, 0.41, 36.29], [-5.69, 1.24, 35.16], [-4.17, 4.8, 34.72], [-6.42, 3.92, 34.48], [-0.32, 0.33, 33.26], [-2.57, 4.81, 33.0], [-4.82, 0.35, 32.69], [-6.32, 3.91, 31.47], [-0.98, 4.82, 31.19], [-7.02, 1.23, 30.9], [-4.74, 0.35, 29.67], [-7.01, 4.8, 29.41], [-1.63, 0.37, 29.09], [-6.9, 1.21, 27.92], [-5.28, 4.8, 27.57], [-7.58, 3.94, 27.28], [-1.55, 0.35, 25.94], [-3.85, 4.8, 25.95], [-6.03, 0.4, 25.61]], "largest_force_eV_per_A": 0.041}, "notes_on_the_results": {"known_limit": "The crystals have begun to react or mix, which the values include, where atoms have lost at least half of their shortest bonds to their own crystal and are bonded to the other: 1 Zn of ZnS (from S to W). Against measurements of liquid metals on crystals with a gap, this method's works of separation did worse than predicting no change. They are those of ideal, clean faces, and can be many times the measured ones, above all on diamond, SiC and nitrides. Our DFT code often warns that a k-mesh, which is shifted off Γ, lacks the crystal's symmetry. For 107 bulk crystals with that warning, the HSE06 gaps were within 0.1 eV of VASP's. Its effect on the slabs is untested.", "warnings": ["The interface has rearranged, moving an atom of Zn in ZnS by 1.4 Å. The work includes that, and another search could end elsewhere."]}, "run_times": ["structure search with the learned potential PET-MAD and D3 (82 atoms): 160 s on 16 vCPUs (AMD EPYC).", "r²SCAN+rVV10 potentials and edges of a bulk crystal in our DFT code (2 atoms): 4 s on 16 vCPUs (AMD EPYC).", "HSE06 band edges of a bulk crystal in our DFT code (2 atoms): 9 s on 16 vCPUs (Intel Xeon).", "r²SCAN+rVV10 relaxation of a slab in our DFT code, 3 runs (40 to 82 atoms): 19 to 232 s each on 16 vCPUs (AMD EPYC, Intel Xeon).", "r²SCAN+rVV10 single point of a slab in our DFT code, 3 runs (40 to 82 atoms): 27 to 97 s each on 16 vCPUs (AMD EPYC)."]}